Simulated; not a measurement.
{"series": "Interstitials at the antiphase boundary on (1 1 0) in zinc-blende AlAs", "what_changes": "the guest", "about": "These values are gathered from the members' own records, and the series may have further members that aren't given here. A pair of members is compared in the methods that have both. The methods disagree on it if two put it in opposite orders, each by more than any stated margin, and it's otherwise too close to tell if one is within that margin. Signs are counted likewise. A percentage is null where the mean size is within the margin. Agreement between methods doesn't show that they're right.", "quantities": [{"quantity": "the segregation energy on the lowest site found in the fault's own layers, in eV", "methods_and_checks": ["Each energy is against a site far from the fault, and is negative where the fault binds the guest. r²SCAN relaxed a member in the DFT code, with plane waves and PAW, and any other functional is a single point on that structure, scaled to its own volume but for HSE06 and TASK. No segregation energy has been checked against a measurement."], "members": [{"member": "interstitial H, at a charge of +1", "r2SCAN": -1.566, "HSE06": -1.49, "PBEsol": -1.309}, {"member": "interstitial He, neutral", "r2SCAN": -0.03, "HSE06": -0.031, "PBEsol": -0.03}, {"member": "interstitial Li, at a charge of +1", "r2SCAN": 0.065, "HSE06": 0.078, "PBEsol": 0.063}, {"member": "interstitial Cu, at a charge of +1", "r2SCAN": -0.208, "HSE06": -0.094, "PBEsol": -0.122}], "agreement": {"margin": 0.01, "all methods": {"on_each_member's_sign": {"agree": 4, "disagree": 0}, "on_each_pair's_order": {"agree": 6, "disagree": 0}}, "HSE06 against r2SCAN": {"on_each_member's_sign": {"agree": 4, "disagree": 0}, "on_each_pair's_order": {"agree": 6, "disagree": 0}, "mean_difference": 0.0505, "mean_absolute_difference_as_percent_of_the_mean_size": 10.9, "mean_absolute_difference_in_changes_between_members_as_percent_of_their_mean_size": 8.0}, "PBEsol against r2SCAN": {"on_each_member's_sign": {"agree": 4, "disagree": 0}, "on_each_pair's_order": {"agree": 6, "disagree": 0}, "mean_difference": 0.0853, "mean_absolute_difference_as_percent_of_the_mean_size": 18.5, "mean_absolute_difference_in_changes_between_members_as_percent_of_their_mean_size": 17.0}}}]}